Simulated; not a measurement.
{"film": "amorphous Ga–Zn oxide (Ga:Zn = 2:1)", "defect": "one Cl in place of an O", "series": "Cl atoms in place of O in amorphous Ga–Zn oxide (Ga:Zn = 2:1), from site to site", "method": "Plane-wave PAW DFT in our DFT code, at the one k-point (¼, ¼, ¼) and at the film's own fixed lattice. r²SCAN found the structures, with the middle of a smooth cutoff at 330 eV in the searches and then at 540 eV. HSE06, DD-PBE0 and HISS are single points at those structures, at 510 eV. DD-PBE0 has 1/ε∞ = 0.313 of exact exchange, by the film's calculated ε∞, and HISS is a double range-separated hybrid. An even number of electrons was relaxed without spin, and then tested for a lower magnetic state in r²SCAN, but not in the hybrids. \"HSE06, relaxed\" is no single point, but has each structure converged again in HSE06. At each charge DFT relaxed starting structures about the site. Where a first round of those gave a form of the wanted sort, with an even number of electrons, a learned potential proposed more. The lowest form of that sort was taken, which needn't be the lowest in the cell. Where hops were searched, it then settled, step by step, into any lower minimum that it reaches with its charge kept, either over less than 0.2 eV or, if that minimum is no hop away, by a way no higher than its lowest hop. The film wasn't annealed about it. At +1 it's the ion Cl⁻ at the chosen O's site, or within 2.5 Å of it. At −1, r²SCAN searched for a form that traps two further electrons on metals, of which one lies within 4.2 Å of that site or of the ion. Where there is none, or the level (+1/−1) lies over the conduction edge, it's a shallow donor as far as this search shows, and any such trap is at most metastable. Its starts had the ion at or beside its site, so that form and level are for an ion that has had no time to diffuse away. Parting into a neutral vacancy and a distant ion is often lower, and is estimated apart, where both were calculated. That adds the vacancy's formation energy to that of the added ion that is its cell's lowest in r²SCAN, with no interaction or barrier. Charge 0 wasn't searched, since all three traps of one electron that we tested gave it to the band in a larger cell. A hop moves the defect by over 1.5 Å, or changes which anions are bonded to each other. It keeps its charge all the way, and in r²SCAN has a barrier back of at least 0.15 eV. Ways on which the charge leaves for a band weren't aimed at, and don't count. A move of under 2.5 Å counts only if the ion both loses a metal and gains one. Changing places with an O was hardly searched. A hop may only cross the void that it's in, and leaving that can take several times as much, so the lowest doesn't show how mobile it is. Its hops were aimed at places between the film's atoms. Most leave its own site vacant, though an O may move in. Those by way of a second vacancy, which may be far lower, weren't searched. A hop's barrier is r²SCAN's highest saddle over the start, with no zero-point energy or correction for images. Where it has several, those within 0.1 eV of that one were tested too, and some lower ones, as where its prefactor is large. Its rate adds the waiting time over any of them that lengthens the wait by a quarter or more in some method. An untested one may still be the slowest. A rate is along that one way, and counts no time in any minimum but the start. A hop's end may fall further. A single hop may be undone, so these aren't the activation energies of diffusion. Climbing-image nudged elastic bands (NEBs) ran towards the likeliest neighbouring minima. A saddle was sought at each hump, and any that converged was relaxed down both sides, until saddles, or NEBs with no hump, joined the two ends, or a few rounds had run. The lowest hops found are given, with each sort of end in turn. Rates are from harmonic transition-state theory with quantum modes and no thermal expansion, times Skodje and Truhlar's tunnelling factor for a parabolic barrier. A prefactor is one saddle's rate divided by exp(−barrier/kT), so it includes the zero-point energy, which the barrier leaves out. Every method's rate has r²SCAN's prefactor, in which any other mode within 15 cm⁻¹ of zero counts as 15. The modes are the whole cell's, at the lower cutoff. Structures and charges are r²SCAN's. A way that was still unjoined after a few rounds of NEBs was dropped, unless those put it under every joined hop, in which case more were run. In, Ga and Zn count as bonded to O, F or N within 2.65, 2.35 and 2.5 Å, and to Cl within 0.35 more. Two anions are bonded within 2.1 Å, or 2.3 with Cl. A metal's count of O leaves out an added O₂. Its bond to O is broken or made if it passes that length by 0.15 Å on both sides.", "film's_making": "The film is modelled by 8 cubic, periodic and stoichiometric cells of 168 atoms, with no surface and no hydrogen of their own. A learned potential cooled each from a melt, at 10 K/ps from 1,900 to 700 K, at no pressure. r²SCAN relaxed the cells to zero pressure, though a cube keeps a shear stress of about 1 GPa, and aged them: it put a vacancy (neutral, and +2) or a proton at each O, or a hydride beside each metal atom, relaxed, undid that and relaxed again, and kept any form that was over 0.04 eV lower with no O–O or metal–metal bond. A wider search can still find lower ones. A sputtered or ALD film isn't made so, and its structure may differ.", "known_errors": "At 14 sites of seven such defects in two compositions, r²SCAN's search was repeated with about twice the starts and paths. Two, of F and Cl in an O's place, found lower starts and hadn't ended. Of the others' 14 lowest barriers, eight stayed within 0.05 eV, and six fell, by 3 to 23%, so a lower hop is often missed. Converged again in cells four times as large, in r²SCAN at the lower cutoff, 13 barriers moved by 0.06 eV (root mean square; 4% of their mean), and one of them by about 20%. Another, which moves 26 atoms, didn't converge there. At the same structures, 94 r²SCAN barriers, none of them O₂'s, differed in VASP by 0.05 eV (root mean square; 4% of their mean), and the oxide ion's by 9%. Against the RPA at the same structures, 131 barriers of F, Cl, N₂ and the oxide ion differed by 8% in r²SCAN, 4% in HSE06, 5% in DD-PBE0 and 14% in HISS (root mean squares, over their mean of 1.3 eV). These defects' prefactors weren't tested, and nor was the harmonic approximation.", "lab_check": "We know of no measured barrier or rate that is surely this defect's, so these values are unchecked.", "cell": {"atoms": "Ga48 Zn24 O96", "side_Å": 12.69, "film's_density_g/cm³": 5.08}, "site": "cell 3, site 93 (Ga2Zn2), an O that was chosen at random, apart from its cell's others", "charges": [{"charge": "+1", "start": {"it_is": "a chloride ion", "its_anions": [{"atom": "Cl", "its_metals_(and_how_many_O_each_has)": "Ga at 2.27 Å (3 O), Zn at 2.64 Å (4 O), Ga at 2.65 Å (4 O), Zn at 2.70 Å (4 O)", "Bader_charge_e": -0.64}]}, "search": "18 relaxations at neighbouring places, 11 NEBs and 12 saddles, some of which may be the same", "hops": [{"hop": "Cl moves to another place", "its_move_Å": 4.87, "its_metals": {"kept": "none", "lost": "Ga2Zn2", "gained": "GaZn2"}, "from_its_site_at_the_start_and_the_end_Å": [0.6, 4.3], "an_O_ends_within_1_Å_of_where_it_was": false, "saddles_on_the_way": 2, "film's_change": {"furthest_move": "Cl by 4.87 Å", "move_over_0.5_Å": "1 Cl, 5 O and 2 Ga", "bonds_broken": "2 Ga–O", "bonds_made": "4 Ga–O"}, "saddle": {"its_unstable_mode_moves_most": "Cl", "its_anions": [{"atom": "Cl", "its_metals_(and_how_many_O_each_has)": "Zn at 2.18 Å (3 O), Zn at 2.28 Å (4 O), Ga at 2.45 Å (4 O)", "Bader_charge_e": -0.62}], "atoms_within_3.5_Å_of_the_moving_Cl_xyz": "Cl 0.00 0.00 0.00; Zn -1.89 0.15 -1.08; Zn -0.51 -1.28 1.82; Ga 2.37 0.55 -0.29; O 2.19 0.07 1.48; O -2.04 0.00 1.93; O 2.35 -0.78 -1.63; O -1.03 1.45 -2.41; O -1.90 -1.66 -1.70; Ga 0.31 2.56 -1.83; O 2.01 1.96 -1.45; O -0.26 3.45 -0.31", "imaginary_wavenumber_cm⁻¹": 65}, "end": {"it_is": "a chloride ion", "its_anions": [{"atom": "Cl", "its_metals_(and_how_many_O_each_has)": "Zn at 2.26 Å (3 O), Ga at 2.63 Å (4 O), Zn at 2.84 Å (4 O)", "Bader_charge_e": -0.67}]}, "end_over_the_start_eV": {"r²SCAN": 1.8, "HSE06": 1.82, "DD-PBE0": 1.84, "HISS": 1.92, "HSE06, relaxed": 1.81}, "barrier_eV": {"r²SCAN": 2.9, "HSE06": 3.0, "DD-PBE0": 3.06, "HISS": 3.3, "HSE06, relaxed": 3.0}, "barrier's_range_across_methods": {"eV": 0.4, "percent_of_their_mean": 13}, "zero-point_change_eV": -0.03, "rates": {"100 °C": {"prefactor_THz": 4.3, "log10_of_the_rate_per_second": {"r²SCAN": -26.6, "HSE06": -27.9, "DD-PBE0": -28.7, "HISS": -32.0, "HSE06, relaxed": -27.9}, "range_in_decades": 5.4}, "250 °C": {"prefactor_THz": 3.5, "log10_of_the_rate_per_second": {"r²SCAN": -15.4, "HSE06": -16.4, "DD-PBE0": -17.0, "HISS": -19.3, "HSE06, relaxed": -16.4}, "range_in_decades": 3.8}, "400 °C": {"prefactor_THz": 3.2, "log10_of_the_rate_per_second": {"r²SCAN": -9.2, "HSE06": -10.0, "DD-PBE0": -10.4, "HISS": -12.2, "HSE06, relaxed": -10.0}, "range_in_decades": 3.0}}}], "barriers_of_the_other_hops_that_were_found,_in_r²SCAN_at_the_lower_cutoff_eV": [2.95, 3.12, 3.5]}], "note_on_the_runs": "A run of rough relaxations has up to four, with the time of all and the steps of the longest.", "run_times": ["rough r²SCAN relaxations of a search, in our DFT code, 5 runs (168 atoms): 461 to 1,992 s each on 4 vCPUs (AMD EPYC, Intel Xeon).", "rough r²SCAN bands, with their saddles and descents, in our DFT code, 11 runs (168 atoms): 240 to 3,187 s each on 4 vCPUs (AMD EPYC, Intel Xeon).", "r²SCAN saddle search and single point, in our DFT code (168 atoms): 302 s on 8 vCPUs (Intel Xeon).", "single points in HSE06, DD-PBE0, HISS, with the search for lower states, in our DFT code, 2 runs (168 atoms): 39 to 41 s each on one H100.", "HSE06 saddle search and single point, in our DFT code (168 atoms): 29 s on one H100.", "r²SCAN relaxation and single point, in our DFT code (168 atoms): 355 s on 8 vCPUs (Intel Xeon).", "HSE06 relaxation and single point, in our DFT code (168 atoms): 34 s on one H100.", "the whole cell's rough r²SCAN force constants, by finite differences, in our DFT code, 2 runs (168 atoms): 175 to 205 s each on one H100."]}